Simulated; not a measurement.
{"property": "how strain changes a point defect's energies", "host": "wurtzite ZnO", "formula": "ZnO", "defect": "Ge on a site of Zn", "symbol": "Ge_Zn", "method": "Plane-wave PAW DFT, in a supercell of 140 sites with one k-point away from Γ, Gaussian smearing of 0.01 eV and no symmetry, at 0 K and without vibrations, dispersion or spin–orbit coupling. Each charge starts from its own lowest site, structure and spin, which a search of many sites, rebonded shapes and random moves had found in r²SCAN and HSE06, without strain. HSE06 relaxed the atoms to 0.005 eV/Å without strain, and to 0.01 at each strain of the series. DD-r²SCAN and r²SCAN each moved the atoms again, without strain. Each method has its own lattice and elastic constants, and its cutoff's middle is 510 eV in HSE06, 570 eV in DD-r²SCAN and 570 eV in r²SCAN. DD-r²SCAN is a dielectric-dependent global hybrid on r²SCAN, whose 23.1% of exact exchange is the inverse of r²SCAN's optical permittivity. Each relaxed cell was searched for lower electronic states. A strained one starts from the unstrained structure and magnetic order, so another form may come lower under strain. Dipoles come from the stress less the perfect supercell's, averaged over the defect's own symmetry. Charged formation energies have Kumagai and Oba's correction, with r²SCAN's static permittivity and its slope in the strain. Their dipoles take the band edge's own slope, in place of the program's estimated offset.", "known_error": "Against measurements, and as a share of their mean size, HSE06 missed the volumes of 12 dopants in Si, Ge, GaAs and diamond by 20% on average, the pressure shifts of 16 levels in Si, Ge, GaAs and InP by 19%, and the traceless dipoles of 6 defects in Si and diamond by 26%, with every clear sign right. Most of those levels' shifts are largely the band's own. No other host was checked, and so no oxide or nitride.", "definitions": "Strain and stress are positive in tension. The conventional cell's a lies along x and its b in the plane of x and y, and tensors are listed as xx, yy, zz, yz, xz and xy. The elastic dipole is minus the formation energy's slope in the strain, with the atoms' chemical potentials fixed. The relaxation volume is that energy's slope in the pressure, where 1 Å³ is 6.24 meV/GPa. It's the crystal's change of volume at a fixed number of sites. An atom's listed neighbours are only its nearest, and may leave out bonds that are over about a tenth longer. A charged defect's values depend on where its electrons go, and have the Fermi level tied to the valence band's top unless they name the conduction band. Where a strain splits either edge, dipoles and slopes take its mean, while the series takes the highest valence state and the lowest conduction one. Under biaxial strain the crystal is a film on the named plane with a free face, and under uniaxial stress a bar along the named direction with free sides, both by linear elasticity. The values hold only for the printed form and its copies under the host's symmetry. Any form on an unlike site or along an unlike bond (basal instead of along c, or the reverse) wasn't strained, though it can lie close in energy and have slopes of the other sign.", "notes": [], "host_crystal": {"space_group": "P6_3mc", "a_b_c_Å": {"HSE06": [3.249, 3.249, 5.221], "DD-r²SCAN": [3.226, 3.226, 5.176], "r²SCAN": [3.236, 3.236, 5.211]}, "volume_per_atom_Å3": {"HSE06": 11.94, "DD-r²SCAN": 11.66, "r²SCAN": 11.81}, "bulk_modulus_GPa": {"HSE06": 145, "DD-r²SCAN": 158, "r²SCAN": 150}, "elastic_constants_in_HSE06_GPa": {"C11": 213, "C12": 121, "C13": 105, "C33": 219, "C44": 43, "C66": 46}, "band_gap_eV": {"HSE06": 2.52, "DD-r²SCAN": 3.41, "r²SCAN": 1.26}, "gap_under_pressure_meV_per_GPa": {"HSE06": 16.1, "DD-r²SCAN": 15.4, "r²SCAN": 10.3}, "dipole_to_add_per_unit_charge_for_the_conduction_band_in_HSE06_eV": [1.6, 1.6, 3.6, 0.0, 0.0, 0.0]}, "states": [{"charge": 2, "net_spin_μB": 0, "structure_in_HSE06": {"point_group_within_0.1_Å": "3m", "in_words": "One Ge has 4 O at 1.78 Å, and lies on a site of Zn, which in the perfect crystal has 4 neighbours at a mean 1.98 Å.", "nearest_atoms_Å": ["Ge 0.00 0.00 0.00", "O 0.00 1.68 -0.56", "O 0.00 0.00 1.78", "O 1.46 -0.84 -0.56", "O -1.46 -0.84 -0.56"]}, "Bader_charges_and_volumes_in_HSE06": "Ge +2.46 e and 7.7 Å³; the perfect host's O -1.31 e and 13.4 Å³; the perfect host's Zn +1.31 e and 10.4 Å³", "elastic_dipole_eV": {"HSE06": [6.0, 6.0, 3.7, 0.0, 0.0, 0.0], "DD-r²SCAN": [6.0, 6.0, 3.8, 0.0, 0.0, 0.0], "r²SCAN": [6.8, 6.8, 4.8, 0.0, 0.0, 0.0]}, "relaxation_volume_Å3": {"HSE06": 5.7, "DD-r²SCAN": 5.3, "r²SCAN": 6.5}, "relaxation_volume_with_the_Fermi_level_at_the_conduction_band_Å3": {"HSE06": 10.9, "DD-r²SCAN": 10.3, "r²SCAN": 9.8}, "slopes_of_the_formation_energy": {"meV_per_%_of_biaxial_strain": {"(0 0 1)": {"HSE06": -85, "DD-r²SCAN": -82, "r²SCAN": -88}}, "meV_per_%_of_strain_under_uniaxial_stress": {"[1 0 0]": {"HSE06": -24, "DD-r²SCAN": -23, "r²SCAN": -23}}}}], "agreement_of_the_methods": "Each of the defect's volumes and slopes has 3 methods. Of the 4 that aren't close to zero, they agree on every sign, and their range is a median 8% of the largest size.", "series_in_HSE06": {"hydrostatic_pressure": {"volume_change_%": [-1.5, 0.0, 1.5], "pressure_GPa": [2.25, 0.0, -2.1], "band_gap_eV": [2.559, 2.524, 2.489], "charge_+2": {"change_in_formation_energy_meV": [76, 0, -80], "the_same_at_the_conduction_band_meV": [146, 0, -150], "mean_distance_from_Ge_to_its_4_nearest_O_Å": [1.773, 1.778, 1.782]}}, "biaxial_strain_on_(0 0 1)": {"strain_%": [-2.0, -1.0, 0.0, 1.0, 2.0], "stress_GPa": [-4.88, -2.39, 0.0, 2.27, 4.43], "volume_change_per_unit_strain": 1.04, "band_gap_eV": [2.508, 2.519, 2.524, 2.523, 2.516], "rise_of_the_valence_top_beyond_its_mean_slope_meV": [2, 1, 0, 1, 3], "charge_+2": {"change_in_formation_energy_meV": [167, 84, 0, -89, -181], "the_same_at_the_conduction_band_meV": [135, 74, 0, -91, -197], "mean_distance_from_Ge_to_its_4_nearest_O_Å": [1.771, 1.775, 1.778, 1.781, 1.784]}}, "uniaxial_stress_along_[1 0 0]": {"strain_%": [-1.0, 0.0, 1.0], "stress_GPa": [-1.33, 0.0, 1.3], "volume_change_per_unit_strain": 0.29, "band_gap_eV": [2.506, 2.524, 2.507], "rise_of_the_valence_top_beyond_its_mean_slope_meV": [17, 0, 16], "charge_+2": {"change_in_formation_energy_meV": [57, 0, 7], "the_same_at_the_conduction_band_meV": [21, 0, -27], "mean_distance_from_Ge_to_its_4_nearest_O_Å": [1.777, 1.778, 1.779]}}}, "run_times": ["HSE06 relaxation and search for lower states of the perfect supercell, in the DFT code (140 atoms): 24 s on one H200.", "HSE06 relaxation and search for lower states, in the DFT code (140 atoms): 1,481 s on 16 vCPUs (Intel Xeon Platinum 8488C).", "HSE06 relaxations and searches for lower states under strain of the perfect supercell, in the DFT code (140 atoms): 40 s on one H100.", "HSE06 relaxations and searches for lower states under strain of the perfect supercell, in the DFT code, 2 runs (140 atoms): 40 to 72 s each on one H200.", "HSE06 relaxations and searches for lower states under strain, in the DFT code (140 atoms): 6,426 s on 16 vCPUs (Intel Xeon).", "DD-r²SCAN relaxation and search for lower states of the perfect supercell, in the DFT code (140 atoms): 31 s on one H200.", "DD-r²SCAN relaxation and search for lower states, in the DFT code (140 atoms): 1,898 s on 16 vCPUs (Intel Xeon).", "r²SCAN relaxation and search for lower states of the perfect supercell, in the DFT code (140 atoms): 112 s on 8 vCPUs (AMD EPYC).", "r²SCAN relaxation and search for lower states, in the DFT code (140 atoms): 159 s on 8 vCPUs (Intel Xeon)."]}